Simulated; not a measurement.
{"series": "Ordered monolayers: R = dodecyl; bare TiN(100); 3.74 molecules per nm²", "what_changes": "the head", "about": "These values are gathered from the members' own records, and the series may have further members that aren't given here. A pair of members is compared in the methods that have both. The methods disagree on it if two put it in opposite orders, each by more than any stated margin, and it's otherwise too close to tell if one is within that margin. Signs are counted likewise. A percentage is null where the mean size is within the margin. Agreement between methods doesn't show that they're right.", "quantities": [{"quantity": "the energy of the equation, per molecule, in eV", "methods_and_checks": ["Plane-wave PAW DFT in VASP 6.6.1, at 0 K with no vibrations. rev-vdW-DF2 relaxed the structures, and r²SCAN+rVV10, optB88-vdW and BEEF-vdW are single points on those. These calculations missed our marks against measured monolayers, as their changes of work function are off by 69 to 87%, mostly too negative, and their energies are unchecked. A second, harder search of 55 random layers found a packing over 0.1 eV lower for 3 of them, by up to 0.3 eV (16%). It moved their changes of work function, which depend strongly on the packing, by about 0.14 eV (12%) on average, and by up to 1.6 eV."], "members": [{"member": "R–COOH → RCOO* + ½ H₂", "rev-vdW-DF2": -3.22, "r²SCAN+rVV10": -3.48, "optB88-vdW": -3.79, "BEEF-vdW": -2.92}, {"member": "R–C≡CH → RCC* + ½ H₂", "rev-vdW-DF2": -1.24, "r²SCAN+rVV10": -1.44, "optB88-vdW": -1.75, "BEEF-vdW": -1.08}, {"member": "R–NH₂ → RNH₂*", "rev-vdW-DF2": -1.73, "r²SCAN+rVV10": -1.93, "optB88-vdW": -2.2, "BEEF-vdW": -0.99}, {"member": "R–OH → RO* + ½ H₂", "rev-vdW-DF2": -2.23, "r²SCAN+rVV10": -2.45, "optB88-vdW": -2.77, "BEEF-vdW": -1.9}, {"member": "R–PO(OH)₂ → RPO₃* + H₂", "rev-vdW-DF2": -3.6, "r²SCAN+rVV10": -3.99, "optB88-vdW": -4.26, "BEEF-vdW": -3.14}, {"member": "R–PO(OH)₂ → RPO₃H* + ½ H₂", "rev-vdW-DF2": -3.9, "r²SCAN+rVV10": -4.32, "optB88-vdW": -4.53, "BEEF-vdW": -3.12}, {"member": "R–SH → RS* + ½ H₂", "rev-vdW-DF2": -2.05, "r²SCAN+rVV10": -2.28, "optB88-vdW": -2.55, "BEEF-vdW": -1.36}, {"member": "R–SO₃H → RSO₃* + ½ H₂", "rev-vdW-DF2": -3.46, "r²SCAN+rVV10": -3.87, "optB88-vdW": -4.1, "BEEF-vdW": -2.81}], "agreement": {"margin": 0.1, "all methods": {"on_each_member's_sign": {"agree": 8, "disagree": 0}, "on_each_pair's_order": {"agree": 25, "disagree": 1, "too_close_to_tell": 2}}, "r²SCAN+rVV10 against rev-vdW-DF2": {"on_each_member's_sign": {"agree": 8, "disagree": 0}, "on_each_pair's_order": {"agree": 28, "disagree": 0}, "mean_difference": -0.291, "mean_absolute_difference_as_percent_of_the_mean_size": 10.9, "mean_absolute_difference_in_changes_between_members_as_percent_of_their_mean_size": 9.4}, "optB88-vdW against rev-vdW-DF2": {"on_each_member's_sign": {"agree": 8, "disagree": 0}, "on_each_pair's_order": {"agree": 28, "disagree": 0}, "mean_difference": -0.565, "mean_absolute_difference_as_percent_of_the_mean_size": 21.1, "mean_absolute_difference_in_changes_between_members_as_percent_of_their_mean_size": 7.3}, "BEEF-vdW against rev-vdW-DF2": {"on_each_member's_sign": {"agree": 8, "disagree": 0}, "on_each_pair's_order": {"agree": 25, "disagree": 1, "too_close_to_tell": 2}, "mean_difference": 0.514, "mean_absolute_difference_as_percent_of_the_mean_size": 19.2, "mean_absolute_difference_in_changes_between_members_as_percent_of_their_mean_size": 23.5}}}, {"quantity": "the change of work function, in eV"}]}